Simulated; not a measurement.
{"material": "Pmc2₁ AlGaN₂(010) [wurtzite (10-10)] on P2/c MgWO₄(010)", "family": "junctions of semiconductors and insulators", "design": {"substrate": "MgWO4", "film": "AlGaN2", "fit": 1}, "method": "One abrupt interface between two stoichiometric slabs in vacuum, at 0 K, with the film strained to the substrate. Indices are on the axes of each space group's standard setting. Each crystal was relaxed beforehand in r²SCAN+rVV10 in VASP. The learned potential PET-MAD ranked its faces and endings, and with D3 chose the arrangement, and but for magnetic metals and some other magnets set the film's thinning and inner displacements and each slab's far face, which DFT holds as they are. r²SCAN+rVV10 in our DFT code (PAW, 480 eV, dipole correction) relaxed up to 6 Å on each side of the interface, and the same atoms of each slab alone, for up to three pairs of endings. The values are those of the pair with the highest work of separation less the cost of its two cuts, which is the potential's less what the bare slabs gain in DFT. Band edges are those of the unstrained bulk crystals in HSE06, plus any spin–orbit shift from r²SCAN in VASP, lined up by the atoms' potentials in each slab's middle, and followed to the interface along any field there.", "check_against_measurements": {"summary": "The valence offsets were compared with published measurements on 103 pairs, whatever face was measured, and the conduction offsets on 40, many of them derived from measured gaps. They were 0.91 and 0.93 eV off (root mean square). Half of the valence offsets were within 0.38 eV, but 19 missed by over 1 eV, and the worst by 3.9 eV. Sorted afterwards, those with a face that is said to be made neutral by a partly filled plane, or with a warning of a field, did no better than predicting no change, and those with a gap of over 6 eV were about 1.2 eV off. The work and the dipole are unchecked. About a fifth of the library was added after this comparison: most of its magnets, ordered alloys and semimetals, every crystal of over 24 atoms, and those with Pr, Nd or a noble gas.", "properties": {"valence offset": {"bar": "missed, with a mean error in a change of 0.92 eV, against a bar of 0.35 and 1.76 for predicting no change", "least_change_taken_as_resolved": "0.95 eV"}, "conduction offset": {"bar": "missed, with a mean error in a change of 0.70 eV, against a bar of 0.35 and 1.42 for predicting no change", "least_change_taken_as_resolved": "0.95 eV"}}}, "warnings": ["Under this face, AlGaN₂'s ordered cell has planes with unlike shares of Ga and Al, where a random alloy's are alike. So its bare levels and the values belong to this ordering and ending, and needn't be the alloy's.", "AlGaN₂ is a small ordered cell, which stands for a crystal whose mixed atoms are usually disordered. Its gap and band edges may differ from a random one's by a few tenths of an eV.", "Nothing tests how far the two crystals would react in time, or whether this interface could be grown. Other faces, endings or oxygen contents can give very different values."], "substrate": {"formula": "MgWO4", "space_group": "P2/c", "lattice_lengths_A": [4.658, 5.651, 4.908], "face": "(010)", "cells_in_the_ending": 1, "outer_planes_before_relaxing": "MgO₂, W at 1.1 Å, O₂ at 1.5 Å, O₂ at 2.7 Å", "on_the_relaxed_bare_face": "each element's outermost atom lies at a depth of 0.0 Å for O, 0.5 Å for Mg and 1.1 Å for W", "hse06_gap_eV": 4.81, "r2scan_rvv10_gap_without_spin_orbit_coupling_eV": 3.78, "spin_orbit_coupling_included": true, "bare_ionisation_energy_eV": 7.97, "bare_electron_affinity_eV": 3.15}, "film": {"formula": "AlGaN2", "space_group": "Pmc2_1", "lattice_lengths_A": [3.141, 5.435, 5.088], "face": "(010)", "cells_in_the_ending": 1, "outer_planes_before_relaxing": "GaN, AlN at 0.9 Å, AlN at 2.7 Å", "on_the_relaxed_bare_face": "each element's outermost atom lies at a depth of 0.0 Å for N, 0.2 Å for Ga and 0.8 Å for Al", "note": "The lattice lengths are the unstrained crystal's, and the bare levels the strained film's.", "hse06_gap_eV": 4.39, "r2scan_rvv10_gap_without_spin_orbit_coupling_eV": 3.55, "spin_orbit_coupling_included": true, "bare_ionisation_energy_eV": 6.77, "bare_electron_affinity_eV": 2.39}, "fit": "3 cells of AlGaN₂(010) on 2 of MgWO₄(010), with [001] along [001], in 45.7 Å² and 192 atoms; the film is strained by −1.1% and −3.6% in the plane and +1.6% along its normal", "values": {"valence_offset_eV": 2.32, "conduction_offset_eV": 1.9, "work_of_separation_J_per_m2": 1.57, "shortest_distance_across_A": 2.02, "interface_dipole_eV": 1.13, "alignment": "staggered (type II), with the lower conduction edge in MgWO₄ and the higher valence edge in AlGaN₂"}, "standard_errors": {}, "definitions": {"valence_offset_eV": "The film's valence edge less the substrate's.", "conduction_offset_eV": "The film's conduction edge less the substrate's.", "work_of_separation_J_per_m2": "The energy to part the interface into two relaxed slabs, with the film still strained.", "shortest_distance_across_A": "The shortest distance between an atom of the substrate and one of the film.", "interface_dipole_eV": "How far joining raises the film's levels against the substrate's, from where a common vacuum level puts them."}, "search": ["the learned potential PET-MAD, with D3's dispersion, relaxed 32 placings, and has a work of separation of 1.56 J/m² for this one", "MgWO₄ ends, before relaxing and in one cell of its face, in MgO₂, W at 1.1 Å, O₂ at 1.5 Å, O₂ at 2.7 Å", "AlGaN₂ ends, before relaxing and in one cell of its face, in GaN, AlN at 0.9 Å, AlN at 2.7 Å", "AlGaN₂'s indices are on its ordered cell's axes, and its (010) is the (10-10) face of its parent wurtzite"], "other_endings": [], "bonding": "shortest distance across 2.02 Å (Ga–O, the film's atom first); contacts within 1.17 times their covalent radii and 0.7 Å of both atoms' shortest: Ga–O 6.6 per nm² at 2.02–2.11 Å, N–Mg 4.4 per nm² at 2.10–2.22 Å, Al–Mg 2.2 per nm² at 2.86 Å", "structure": {"cell_A": [[0.038, 4.908, 0.0], [-9.316, 0.0, 0.0], [0.0, 0.0, 57.6]], "symbols": "O O Mg W O O O O W Mg O O O O Mg W O O O O W Mg O O O O Mg W O O O O W Mg O O O O Mg W O O O O W Mg O O O O Mg W O O O O W Mg O O O O Mg W O O O O W Mg O O O O Mg W O O O O W Mg O O O O Mg W O O O O W Mg O O Ga N Al N N Al N Ga Ga N Al N N Al N Ga Ga N Al N N Al N Ga Ga N Al N N Al N Ga Ga N Al N N Al N Ga Ga N Al N N Al N Ga Ga N Al N N Al N Ga Ga N Al N N Al N Ga Ga N Al N N Al N Ga Ga N Al N N Al N Ga Ga N Al N N Al N Ga Ga N Al N N Al N Ga", "substrate_atoms": 96, "positions_from_the_learned_potential_A": [[-3.42, 4.58, 7.17], [-1.19, 2.8, 7.17], [-4.66, 1.23, 7.71], [-2.31, 3.69, 8.23], [-3.35, 2.19, 8.75], [-1.3, 0.27, 8.75], [-1.29, 2.74, 9.93], [-3.32, 4.63, 9.93], [-2.32, 1.23, 10.4], [0.03, 3.68, 11.19], [-1.13, 0.48, 11.5], [-3.51, 1.98, 11.5], [-3.5, 4.43, 12.86], [-1.1, 2.94, 12.86], [-4.65, 1.23, 13.14], [-2.3, 3.68, 13.97], [-3.33, 2.14, 14.4], [-1.31, 0.32, 14.4], [-1.29, 2.77, 15.61], [-3.31, 4.59, 15.61], [-2.32, 1.23, 16.03], [0.03, 3.68, 16.87], [-1.12, 0.48, 17.14], [-3.52, 1.97, 17.14], [-3.5, 4.43, 18.51], [-1.1, 2.94, 18.51], [-4.65, 1.23, 18.79], [-2.3, 3.68, 19.62], [-3.33, 2.14, 20.05], [-1.31, 0.32, 20.05], [-1.29, 2.77, 21.26], [-3.31, 4.59, 21.26], [-2.32, 1.23, 21.69], [0.03, 3.68, 22.52], [-1.12, 0.48, 22.8], [-3.52, 1.97, 22.8], [-3.47, 4.44, 24.19], [-1.09, 2.95, 24.21], [-4.65, 1.23, 24.41], [-2.3, 3.69, 25.3], [-3.3, 2.15, 25.7], [-1.28, 0.35, 25.73], [-1.25, 2.81, 26.98], [-3.22, 4.55, 26.95], [-2.23, 1.25, 27.3], [-9.18, 3.69, 28.42], [-1.1, 0.68, 28.58], [-3.53, 1.84, 28.41], [-8.08, 4.58, 7.17], [-5.85, 2.8, 7.17], [0.0, 1.23, 7.71], [-6.97, 3.69, 8.23], [-8.0, 2.19, 8.75], [-5.96, 0.27, 8.75], [-5.94, 2.74, 9.93], [-7.98, 4.63, 9.93], [-6.98, 1.23, 10.4], [-4.63, 3.68, 11.19], [-5.79, 0.48, 11.5], [-8.17, 1.98, 11.5], [-8.16, 4.43, 12.86], [-5.76, 2.94, 12.86], [0.01, 1.23, 13.14], [-6.96, 3.68, 13.97], [-7.98, 2.14, 14.4], [-5.97, 0.32, 14.4], [-5.95, 2.77, 15.61], [-7.97, 4.59, 15.61], [-6.98, 1.23, 16.03], [-4.63, 3.68, 16.87], [-5.78, 0.48, 17.14], [-8.17, 1.97, 17.14], [-8.16, 4.43, 18.51], [-5.76, 2.94, 18.51], [0.01, 1.23, 18.79], [-6.96, 3.68, 19.62], [-7.98, 2.14, 20.05], [-5.97, 0.32, 20.05], [-5.95, 2.77, 21.26], [-7.97, 4.59, 21.26], [-6.98, 1.23, 21.69], [-4.63, 3.68, 22.52], [-5.78, 0.48, 22.8], [-8.17, 1.97, 22.8], [-8.16, 4.41, 24.17], [-5.76, 2.93, 24.19], [-9.3, 1.22, 24.4], [-6.99, 3.65, 25.29], [-7.98, 2.1, 25.69], [-5.96, 0.29, 25.66], [-5.92, 2.75, 26.94], [-7.95, 4.51, 26.93], [-6.89, 1.16, 27.28], [-4.56, 3.68, 28.16], [-5.73, 0.43, 28.36], [-8.08, 1.81, 28.49], [-7.39, 4.26, 50.21], [-7.41, 1.14, 50.43], [-8.96, 1.65, 49.61], [-8.94, 3.5, 49.48], [-8.96, 1.06, 47.77], [-8.94, 4.11, 47.67], [-7.39, 3.57, 46.81], [-7.41, 1.63, 46.8], [-7.39, 4.1, 44.95], [-7.41, 1.12, 44.93], [-8.96, 1.65, 44.02], [-8.94, 3.51, 43.98], [-8.96, 1.05, 42.25], [-8.94, 4.1, 42.2], [-7.39, 3.57, 41.3], [-7.41, 1.65, 41.27], [-7.39, 4.1, 39.43], [-7.41, 1.12, 39.41], [-8.96, 1.65, 38.5], [-8.94, 3.51, 38.46], [-8.96, 1.05, 36.73], [-8.94, 4.1, 36.68], [-7.39, 3.57, 35.78], [-7.41, 1.65, 35.75], [-7.37, 4.1, 33.92], [-7.39, 1.12, 33.9], [-8.96, 1.65, 33.05], [-8.95, 3.5, 33.01], [-8.96, 1.03, 31.29], [-8.94, 4.09, 31.24], [-7.45, 3.65, 30.3], [-7.46, 1.79, 30.4], [-1.18, 4.26, 50.21], [-1.2, 1.14, 50.43], [-2.75, 1.65, 49.61], [-2.73, 3.5, 49.48], [-2.75, 1.06, 47.77], [-2.73, 4.11, 47.67], [-1.18, 3.57, 46.81], [-1.2, 1.63, 46.8], [-1.18, 4.1, 44.95], [-1.2, 1.12, 44.93], [-2.75, 1.65, 44.02], [-2.73, 3.51, 43.98], [-2.75, 1.05, 42.25], [-2.73, 4.1, 42.2], [-1.18, 3.57, 41.3], [-1.2, 1.65, 41.27], [-1.18, 4.1, 39.43], [-1.2, 1.12, 39.41], [-2.75, 1.65, 38.5], [-2.73, 3.51, 38.46], [-2.75, 1.05, 36.73], [-2.73, 4.1, 36.68], [-1.18, 3.57, 35.78], [-1.2, 1.65, 35.75], [-1.2, 4.09, 33.92], [-1.21, 1.11, 33.91], [-2.75, 1.64, 33.0], [-2.73, 3.5, 32.91], [-2.75, 1.01, 31.21], [-2.7, 4.06, 31.06], [-1.11, 3.49, 30.24], [-1.17, 1.63, 30.38], [-4.29, 4.26, 50.21], [-4.3, 1.14, 50.43], [-5.86, 1.65, 49.61], [-5.84, 3.5, 49.48], [-5.86, 1.06, 47.77], [-5.84, 4.11, 47.67], [-4.29, 3.57, 46.81], [-4.3, 1.63, 46.8], [-4.28, 4.1, 44.95], [-4.3, 1.12, 44.93], [-5.86, 1.65, 44.02], [-5.84, 3.51, 43.98], [-5.86, 1.05, 42.25], [-5.84, 4.1, 42.2], [-4.29, 3.57, 41.3], [-4.3, 1.65, 41.27], [-4.28, 4.1, 39.43], [-4.3, 1.12, 39.41], [-5.86, 1.65, 38.5], [-5.84, 3.51, 38.46], [-5.86, 1.05, 36.73], [-5.84, 4.1, 36.68], [-4.29, 3.57, 35.78], [-4.3, 1.65, 35.75], [-4.28, 4.09, 33.89], [-4.31, 1.12, 33.89], [-5.85, 1.67, 32.99], [-5.84, 3.53, 32.92], [-5.86, 1.1, 31.18], [-5.87, 4.14, 31.09], [-4.31, 3.61, 30.24], [-4.27, 1.73, 30.34]], "relaxed_positions_A": [[-3.42, 4.58, 7.17], [-1.19, 2.8, 7.17], [-4.66, 1.23, 7.71], [-2.31, 3.69, 8.23], [-3.35, 2.19, 8.75], [-1.3, 0.27, 8.75], [-1.29, 2.74, 9.93], [-3.32, 4.63, 9.93], [-2.32, 1.23, 10.4], [0.03, 3.68, 11.19], [-1.13, 0.48, 11.5], [-3.51, 1.98, 11.5], [-3.5, 4.43, 12.86], [-1.1, 2.94, 12.86], [-4.65, 1.23, 13.14], [-2.3, 3.68, 13.97], [-3.33, 2.14, 14.4], [-1.31, 0.32, 14.4], [-1.29, 2.77, 15.61], [-3.31, 4.59, 15.61], [-2.32, 1.23, 16.03], [0.03, 3.68, 16.87], [-1.12, 0.48, 17.14], [-3.52, 1.97, 17.14], [-3.5, 4.43, 18.51], [-1.1, 2.94, 18.51], [-4.65, 1.23, 18.79], [-2.3, 3.68, 19.62], [-3.33, 2.14, 20.05], [-1.31, 0.32, 20.05], [-1.29, 2.77, 21.26], [-3.31, 4.59, 21.26], [-2.32, 1.23, 21.69], [0.03, 3.68, 22.52], [-1.12, 0.48, 22.8], [-3.52, 1.97, 22.8], [-3.47, 4.44, 24.19], [-1.09, 2.95, 24.2], [-4.65, 1.23, 24.44], [-2.29, 3.69, 25.3], [-3.3, 2.15, 25.71], [-1.28, 0.34, 25.74], [-1.24, 2.81, 26.97], [-3.23, 4.55, 26.95], [-2.23, 1.24, 27.32], [-9.18, 3.69, 28.43], [-1.11, 0.67, 28.59], [-3.53, 1.85, 28.41], [-8.08, 4.58, 7.17], [-5.85, 2.8, 7.17], [0.0, 1.23, 7.71], [-6.97, 3.69, 8.23], [-8.0, 2.19, 8.75], [-5.96, 0.27, 8.75], [-5.94, 2.74, 9.93], [-7.98, 4.63, 9.93], [-6.98, 1.23, 10.4], [-4.63, 3.68, 11.19], [-5.79, 0.48, 11.5], [-8.17, 1.98, 11.5], [-8.16, 4.43, 12.86], [-5.76, 2.94, 12.86], [0.01, 1.23, 13.14], [-6.96, 3.68, 13.97], [-7.98, 2.14, 14.4], [-5.97, 0.32, 14.4], [-5.95, 2.77, 15.61], [-7.97, 4.59, 15.61], [-6.98, 1.23, 16.03], [-4.63, 3.68, 16.87], [-5.78, 0.48, 17.14], [-8.17, 1.97, 17.14], [-8.16, 4.43, 18.51], [-5.76, 2.94, 18.51], [0.01, 1.23, 18.79], [-6.96, 3.68, 19.62], [-7.98, 2.14, 20.05], [-5.97, 0.32, 20.05], [-5.95, 2.77, 21.26], [-7.97, 4.59, 21.26], [-6.98, 1.23, 21.69], [-4.63, 3.68, 22.52], [-5.78, 0.48, 22.8], [-8.17, 1.97, 22.8], [-8.15, 4.41, 24.17], [-5.76, 2.93, 24.19], [-9.3, 1.22, 24.43], [-6.99, 3.65, 25.29], [-7.98, 2.1, 25.69], [-5.96, 0.29, 25.67], [-5.92, 2.75, 26.94], [-7.95, 4.51, 26.93], [-6.9, 1.16, 27.29], [-4.56, 3.68, 28.18], [-5.73, 0.43, 28.38], [-8.09, 1.81, 28.5], [-7.41, 4.26, 50.24], [-7.43, 1.14, 50.47], [-8.98, 1.65, 49.64], [-8.96, 3.5, 49.51], [-8.98, 1.06, 47.8], [-8.96, 4.11, 47.7], [-7.41, 3.57, 46.84], [-7.43, 1.63, 46.83], [-7.41, 4.1, 44.98], [-7.43, 1.12, 44.96], [-8.98, 1.65, 44.05], [-8.96, 3.51, 44.01], [-8.98, 1.05, 42.28], [-8.96, 4.1, 42.23], [-7.41, 3.57, 41.33], [-7.43, 1.64, 41.3], [-7.41, 4.1, 39.46], [-7.43, 1.12, 39.44], [-8.98, 1.65, 38.53], [-8.96, 3.51, 38.49], [-8.98, 1.05, 36.76], [-8.96, 4.1, 36.71], [-7.41, 3.57, 35.81], [-7.43, 1.64, 35.79], [-7.39, 4.1, 33.95], [-7.41, 1.12, 33.93], [-8.98, 1.65, 33.08], [-8.97, 3.5, 33.03], [-8.98, 1.03, 31.32], [-8.96, 4.08, 31.26], [-7.47, 3.66, 30.3], [-7.47, 1.8, 30.43], [-1.2, 4.26, 50.24], [-1.22, 1.14, 50.47], [-2.77, 1.65, 49.64], [-2.75, 3.5, 49.51], [-2.77, 1.06, 47.8], [-2.75, 4.11, 47.7], [-1.2, 3.57, 46.84], [-1.22, 1.63, 46.83], [-1.2, 4.1, 44.98], [-1.22, 1.12, 44.96], [-2.77, 1.65, 44.05], [-2.75, 3.51, 44.01], [-2.77, 1.05, 42.28], [-2.75, 4.1, 42.23], [-1.2, 3.57, 41.33], [-1.22, 1.64, 41.3], [-1.2, 4.1, 39.46], [-1.22, 1.12, 39.44], [-2.77, 1.65, 38.53], [-2.75, 3.51, 38.49], [-2.77, 1.05, 36.76], [-2.75, 4.1, 36.71], [-1.2, 3.57, 35.81], [-1.22, 1.64, 35.79], [-1.22, 4.09, 33.95], [-1.23, 1.11, 33.94], [-2.77, 1.64, 33.02], [-2.75, 3.5, 32.93], [-2.76, 1.01, 31.23], [-2.72, 4.05, 31.09], [-1.12, 3.49, 30.26], [-1.18, 1.63, 30.4], [-4.3, 4.26, 50.24], [-4.32, 1.14, 50.47], [-5.87, 1.65, 49.64], [-5.86, 3.5, 49.51], [-5.87, 1.06, 47.8], [-5.85, 4.11, 47.7], [-4.3, 3.57, 46.84], [-4.32, 1.63, 46.83], [-4.3, 4.1, 44.98], [-4.32, 1.12, 44.96], [-5.87, 1.65, 44.05], [-5.86, 3.51, 44.01], [-5.88, 1.05, 42.28], [-5.85, 4.1, 42.23], [-4.3, 3.57, 41.33], [-4.32, 1.64, 41.3], [-4.3, 4.1, 39.46], [-4.32, 1.12, 39.44], [-5.87, 1.65, 38.53], [-5.86, 3.51, 38.49], [-5.88, 1.05, 36.76], [-5.85, 4.1, 36.71], [-4.3, 3.57, 35.81], [-4.32, 1.64, 35.79], [-4.3, 4.09, 33.92], [-4.32, 1.12, 33.91], [-5.87, 1.67, 33.02], [-5.86, 3.53, 32.95], [-5.88, 1.1, 31.2], [-5.89, 4.14, 31.12], [-4.33, 3.6, 30.26], [-4.29, 1.73, 30.37]], "largest_force_eV_per_A": 0.067}, "run_times": ["structure search with the learned potential PET-MAD and D3 (192 atoms): 325 s on 16 vCPUs (Intel Xeon).", "r²SCAN+rVV10 potentials and edges of a bulk crystal in our DFT code, 2 runs (8 to 12 atoms): 5 s each on 16 vCPUs (AMD EPYC).", "HSE06 band edges of a bulk crystal in our DFT code, 2 runs (8 to 12 atoms): 7 to 13 s each on 16 vCPUs (AMD EPYC).", "r²SCAN+rVV10 relaxation of a slab in our DFT code, 3 runs (96 to 192 atoms): 46 to 625 s each on 16 vCPUs (AMD EPYC).", "r²SCAN+rVV10 single point of a slab in our DFT code, 3 runs (96 to 192 atoms): 20 to 120 s each on 16 vCPUs (AMD EPYC)."]}